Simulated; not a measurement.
{"material": "Cmcm Ta₃N₅(110) on Fd-3m MgAl₂O₄(111)", "family": "junctions of semiconductors and insulators", "design": {"substrate": "MgAl2O4", "film": "Ta3N5", "fit": 1}, "method": "One abrupt interface between two stoichiometric slabs in vacuum, at 0 K, with the film strained to the substrate. Indices are on the axes of each space group's standard setting. Each crystal was relaxed beforehand in r²SCAN+rVV10 in VASP. The learned potential PET-MAD ranked its faces and endings, and with D3 chose the arrangement, and but for magnetic metals and some other magnets set the film's thinning and inner displacements and each slab's far face, which DFT holds as they are. r²SCAN+rVV10 in our DFT code (PAW, 480 eV, dipole correction) relaxed up to 6 Å on each side of the interface, and the same atoms of each slab alone, for up to three pairs of endings. The values are those of the pair with the highest work of separation less the cost of its two cuts, which is the potential's less what the bare slabs gain in DFT. Band edges are those of the unstrained bulk crystals in HSE06, plus any spin–orbit shift from r²SCAN in VASP, lined up by the atoms' potentials in each slab's middle, and followed to the interface along any field there.", "check_against_measurements": {"summary": "The valence offsets were compared with published measurements on 103 pairs, whatever face was measured, and the conduction offsets on 40, many of them derived from measured gaps. They were 0.91 and 0.93 eV off (root mean square). Half of the valence offsets were within 0.38 eV, but 19 missed by over 1 eV, and the worst by 3.9 eV. Sorted afterwards, those with a face that is said to be made neutral by a partly filled plane, or with a warning of a field, did no better than predicting no change, and those with a gap of over 6 eV were about 1.2 eV off. The work and the dipole are unchecked. About a fifth of the library was added after this comparison: most of its magnets, ordered alloys and semimetals, every crystal of over 24 atoms, and those with Pr, Nd or a noble gas.", "properties": {"valence offset": {"bar": "missed, with a mean error in a change of 0.92 eV, against a bar of 0.35 and 1.76 for predicting no change", "least_change_taken_as_resolved": "0.95 eV"}, "conduction offset": {"bar": "missed, with a mean error in a change of 0.70 eV, against a bar of 0.35 and 1.42 for predicting no change", "least_change_taken_as_resolved": "0.95 eV"}}}, "known_limit": "Our DFT code often warns that a k-mesh, which is shifted off Γ, lacks the crystal's symmetry. For 107 bulk crystals with that warning, the HSE06 gaps were within 0.1 eV of VASP's. Its effect on the slabs is untested.", "warnings": ["Nothing tests how far the two crystals would react in time, or whether this interface could be grown. Other faces, endings or oxygen contents can give very different values."], "caution": "Some of these results are doubtful; see the notes after them.", "substrate": {"formula": "MgAl2O4", "space_group": "Fd-3m", "lattice_lengths_A": [8.062, 8.062, 8.062], "face": "(111)", "cells_in_the_ending": 2, "outer_planes_before_relaxing": "Al, Mg₂ at 0.6 Å, O₈ at 1.3 Å, Al₆ at 2.3 Å", "on_the_relaxed_bare_face": "each element's outermost atom lies at a depth of 0.0 Å for Al, 0.3 Å for Mg and 0.6 Å for O", "hse06_gap_eV": 7.27, "r2scan_rvv10_gap_without_spin_orbit_coupling_eV": 6.22, "spin_orbit_coupling_included": false, "bare_ionisation_energy_eV": 5.28, "bare_electron_affinity_eV": -1.99}, "film": {"formula": "Ta3N5", "space_group": "Cmcm", "lattice_lengths_A": [3.874, 10.24, 10.272], "face": "(110)", "cells_in_the_ending": 1, "outer_planes_before_relaxing": "N₃, Ta₃ at 0.6 Å, N₂ at 0.9 Å, N₂ at 1.3 Å", "on_the_relaxed_bare_face": "each element's outermost atom lies at a depth of 0.0 Å for N and 0.6 Å for Ta", "note": "The lattice lengths are the unstrained crystal's, and the bare levels the strained film's.", "hse06_gap_eV": 2.24, "r2scan_rvv10_gap_without_spin_orbit_coupling_eV": 1.58, "spin_orbit_coupling_included": true, "bare_ionisation_energy_eV": 6.39, "bare_electron_affinity_eV": 4.16}, "fit": "1 cell of Ta₃N₅(110) on 2 of MgAl₂O₄(111), with [1-10] along [1-10], in 56.3 Å² and 224 atoms; the film is strained by +4.1% and −3.9% in the plane and −0.5% along its normal", "values": {"valence_offset_eV": 2.17, "conduction_offset_eV": -2.86, "work_of_separation_J_per_m2": 2.36, "shortest_distance_across_A": 1.8, "interface_dipole_eV": 3.29, "alignment": "straddling (type I), with the lower conduction edge in Ta₃N₅ and the higher valence edge in Ta₃N₅"}, "standard_errors": {"valence_offset_eV": 0.11, "conduction_offset_eV": 0.11, "interface_dipole_eV": 0.11}, "definitions": {"valence_offset_eV": "The film's valence edge less the substrate's.", "conduction_offset_eV": "The film's conduction edge less the substrate's.", "work_of_separation_J_per_m2": "The energy to part the interface into two relaxed slabs, with the film still strained.", "shortest_distance_across_A": "The shortest distance between an atom of the substrate and one of the film.", "interface_dipole_eV": "How far joining raises the film's levels against the substrate's, from where a common vacuum level puts them.", "standard_errors": "Rough allowances for tied endings, a field in a slab, charge in r²SCAN's bands or a semimetal's gap on the k-mesh. They aren't statistical, and leave out the method's own error."}, "search": ["the learned potential PET-MAD, with D3's dispersion, relaxed 32 placings, and has a work of separation of 2.35 J/m² for this one", "MgAl₂O₄(111) is made neutral by a partly filled outer plane, and ends, before relaxing and in 2 cells of its face, in Al, Mg₂ at 0.6 Å, O₈ at 1.3 Å, Al₆ at 2.3 Å", "Ta₃N₅ ends, before relaxing and in one cell of its face, in N₃, Ta₃ at 0.6 Å, N₂ at 0.9 Å, N₂ at 1.3 Å"], "other_endings": [], "bonding": "shortest distance across 1.80 Å (N–Al, the film's atom first); contacts within 1.17 times their covalent radii and 0.7 Å of both atoms' shortest: N–Al 1.8 per nm² at 1.80 Å, Ta–O 7.1 per nm² at 2.06–2.54 Å, N–Mg 5.3 per nm² at 2.10–2.44 Å", "structure": {"cell_A": [[-2.85, 4.937, 0.0], [-8.551, -4.937, 0.0], [0.0, 0.0, 57.6]], "symbols": "Al Mg Mg O O O O O O O O Al Al Al Al Al Al O O O O O O O O Mg Mg Al Al Mg Mg O O O O O O O O Al Al Al Al Al Al O O O O O O O O Mg Mg Al Al Mg Mg O O O O O O O O Al Al Al Al Al Al O O O O O O O O Mg Mg Al Al Mg Mg O O O O O O O O Al Al Al Al Al Al O O O O O O O O Mg Mg Al N N N Ta Ta Ta N N N N Ta Ta Ta N N N N N N Ta Ta Ta N N N N Ta Ta Ta N N N N N N Ta Ta Ta N N N N Ta Ta Ta N N N N N N Ta Ta Ta N N N N Ta Ta Ta N N N N N N Ta Ta Ta N N N N Ta Ta Ta N N N N N N Ta Ta Ta N N N N Ta Ta Ta N N N N N N Ta Ta Ta N N N N Ta Ta Ta N N N", "substrate_atoms": 112, "positions_from_the_learned_potential_A": [[-5.71, 3.28, 7.24], [-8.65, 1.59, 7.62], [-2.75, 1.71, 7.69], [-7.18, -2.41, 8.32], [-4.18, -2.41, 8.04], [-8.53, -0.07, 8.32], [-4.41, 2.51, 8.02], [-9.87, -2.41, 8.36], [-2.88, -0.14, 8.02], [-2.87, 4.93, 8.35], [-5.69, 0.01, 8.35], [-4.37, -0.79, 9.32], [-4.16, 4.18, 9.35], [-5.72, 1.55, 9.32], [-9.93, -0.8, 9.22], [-7.17, -0.85, 9.19], [-8.51, -3.26, 9.22], [-2.85, -1.64, 10.11], [-8.52, -1.63, 10.29], [-6.94, 0.78, 10.46], [-7.32, -4.22, 10.44], [-5.65, -1.46, 10.46], [-1.31, 0.7, 10.45], [-4.38, 0.76, 10.39], [-2.9, 3.45, 10.45], [-8.59, 1.62, 11.02], [-2.81, 1.67, 11.07], [-8.54, -4.93, 11.63], [-5.72, -0.01, 11.65], [-5.7, 3.29, 12.14], [-8.55, -1.65, 12.19], [-4.43, -0.73, 12.87], [-1.27, -0.73, 12.87], [-5.7, 1.47, 12.87], [-10.13, -0.73, 12.87], [-6.97, -0.73, 12.87], [-8.55, -3.47, 12.87], [-5.7, -3.29, 12.99], [-2.85, 1.65, 12.99], [-1.43, 0.82, 13.97], [-7.13, -4.11, 13.97], [-2.85, 3.29, 13.97], [-7.13, 0.82, 13.97], [-4.28, 0.82, 13.97], [-5.7, -1.65, 13.97], [-0.0, -0.0, 14.95], [-5.7, -0.0, 14.95], [-4.12, 2.38, 15.07], [-4.43, -2.56, 15.07], [-2.85, 0.18, 15.07], [-6.97, -2.56, 15.07], [-1.58, 2.38, 15.07], [-8.55, 0.18, 15.07], [-2.85, -1.65, 15.71], [-8.55, -1.65, 15.71], [-5.7, -3.29, 16.3], [-2.85, 1.65, 16.3], [-0.0, -0.0, 16.88], [-5.7, -0.0, 16.88], [-1.58, 0.91, 17.52], [-6.97, -4.03, 17.52], [-2.85, 3.11, 17.52], [-7.28, 0.91, 17.52], [-4.12, 0.91, 17.52], [-5.7, -1.82, 17.52], [-2.85, -1.65, 17.65], [-8.55, -1.65, 17.65], [-7.13, -2.47, 18.62], [-4.28, -2.47, 18.62], [-8.55, 0.0, 18.62], [-4.28, 2.47, 18.62], [-1.43, 2.47, 18.62], [-2.85, -0.0, 18.62], [-5.7, -3.29, 19.6], [-2.85, 1.65, 19.6], [-9.82, -0.91, 19.72], [-1.58, -0.91, 19.72], [-8.55, -3.11, 19.72], [-4.12, -0.91, 19.72], [-7.28, -0.91, 19.72], [-5.7, 1.82, 19.72], [-11.39, 0.0, 20.43], [-5.71, -0.0, 20.36], [-2.84, -1.63, 20.93], [-8.56, -1.66, 20.97], [-8.56, 1.64, 21.51], [-2.82, 1.67, 21.54], [-7.26, -2.37, 22.16], [-4.13, -2.35, 22.15], [-8.53, -0.17, 22.13], [-4.42, 2.59, 22.16], [-9.81, -2.39, 22.23], [-2.83, -0.16, 22.16], [-2.84, 4.9, 22.38], [-5.69, 0.05, 22.28], [-4.24, -0.79, 23.23], [-1.43, -0.81, 23.28], [-5.69, 1.7, 23.22], [-9.91, -0.81, 23.38], [-7.17, -0.82, 23.23], [-8.49, -3.29, 23.41], [-5.74, 3.26, 24.26], [-8.5, -1.63, 24.25], [-6.96, 0.79, 24.35], [-9.99, 0.75, 24.31], [-5.69, -1.35, 24.33], [-1.28, 0.69, 24.43], [-4.4, 0.8, 24.32], [-2.92, 3.44, 24.52], [-5.65, -3.15, 24.82], [-2.85, 1.58, 25.18], [-5.67, 0.1, 25.37], [-8.7, -0.07, 50.36], [-5.66, 1.67, 50.36], [-3.27, 3.89, 50.09], [-7.61, 1.55, 49.82], [-5.21, 3.55, 49.6], [-10.54, 0.47, 49.6], [-6.66, -2.61, 49.51], [-4.49, -1.35, 49.59], [-9.19, -3.02, 49.19], [-2.86, 0.61, 49.13], [-4.82, 0.4, 48.93], [-8.03, -1.44, 48.92], [-2.45, 2.48, 48.63], [-7.0, 0.49, 48.34], [-10.1, -0.52, 48.07], [-4.58, 2.67, 48.07], [-7.84, -1.56, 46.81], [-4.82, 0.18, 46.81], [-2.37, 2.35, 46.56], [-6.86, 0.24, 46.32], [-4.54, 2.36, 46.08], [-9.86, -0.71, 46.08], [-8.73, 0.91, 45.74], [-6.51, 2.19, 45.75], [-8.4, -4.4, 45.51], [-2.07, -0.76, 45.48], [-4.05, -0.92, 45.2], [-7.26, -2.78, 45.21], [-1.71, 1.21, 44.98], [-6.21, -0.9, 44.79], [-9.3, -1.9, 44.55], [-3.79, 1.28, 44.55], [-7.12, -2.82, 43.18], [-4.08, -1.08, 43.18], [-1.66, 1.11, 42.93], [-6.15, -1.0, 42.74], [-3.82, 1.14, 42.52], [-9.15, -1.95, 42.51], [-8.02, -0.32, 42.22], [-5.8, 0.97, 42.24], [-10.54, -0.7, 41.9], [-4.2, 2.94, 41.87], [-6.18, 2.78, 41.6], [-9.4, 0.93, 41.6], [-1.0, -0.03, 41.37], [-5.49, -2.13, 41.18], [-8.59, -3.14, 40.94], [-3.07, 0.05, 40.94], [-9.26, 0.88, 39.57], [-6.22, 2.62, 39.57], [-0.95, -0.13, 39.33], [-5.44, -2.23, 39.13], [-3.11, -0.1, 38.91], [-8.44, -3.18, 38.91], [-7.3, -1.56, 38.61], [-5.09, -0.27, 38.64], [-9.83, -1.94, 38.29], [-3.49, 1.71, 38.26], [-5.47, 1.54, 37.99], [-8.69, -0.31, 37.99], [-3.14, 3.67, 37.77], [-7.63, 1.57, 37.58], [-7.87, -4.37, 37.33], [-2.36, -1.19, 37.34], [-8.54, -0.36, 35.96], [-5.51, 1.38, 35.96], [-3.09, 3.58, 35.72], [-7.57, 1.47, 35.53], [-2.4, -1.34, 35.3], [-7.73, -4.42, 35.3], [-6.59, -2.79, 35.01], [-4.37, -1.51, 35.03], [-9.11, -3.17, 34.69], [-2.78, 0.47, 34.66], [-4.75, 0.3, 34.38], [-7.97, -1.55, 34.39], [-2.42, 2.44, 34.16], [-6.91, 0.33, 33.97], [-10.01, -0.67, 33.73], [-4.5, 2.51, 33.73], [-7.83, -1.6, 32.36], [-4.79, 0.15, 32.36], [-2.37, 2.34, 32.11], [-6.86, 0.23, 31.92], [-4.53, 2.36, 31.7], [-9.86, -0.72, 31.69], [-8.73, 0.91, 31.52], [-6.51, 2.17, 31.41], [-8.4, -4.43, 31.08], [-2.08, -0.74, 31.14], [-4.04, -0.94, 30.81], [-7.29, -2.79, 30.87], [-1.72, 1.22, 30.54], [-6.16, -0.91, 30.32], [-9.22, -1.94, 30.13], [-3.87, 1.24, 30.09], [-6.96, -3.02, 28.88], [-3.87, -1.21, 28.74], [-1.75, 1.21, 28.57], [-6.1, -1.16, 28.31], [-3.66, 0.99, 28.1], [-9.06, -2.21, 28.0], [-7.9, -0.5, 27.98], [-5.52, 0.46, 27.16], [-10.29, -1.03, 27.08], [-4.07, 2.68, 27.09], [-6.06, 3.02, 27.06], [-9.36, 0.83, 27.41], [-3.42, 4.55, 26.14], [-5.26, -2.62, 26.81], [-8.38, -3.57, 26.7], [-2.68, -0.13, 26.54]], "relaxed_positions_A": [[-5.71, 3.28, 7.24], [-8.65, 1.59, 7.62], [-2.75, 1.71, 7.69], [-7.18, -2.41, 8.32], [-4.18, -2.41, 8.04], [-8.53, -0.07, 8.32], [-4.41, 2.51, 8.02], [-9.87, -2.41, 8.36], [-2.88, -0.14, 8.02], [-2.87, 4.93, 8.35], [-5.69, 0.01, 8.35], [-4.37, -0.79, 9.32], [-4.16, 4.18, 9.35], [-5.72, 1.55, 9.32], [-9.93, -0.8, 9.22], [-7.17, -0.85, 9.19], [-8.51, -3.26, 9.22], [-2.85, -1.64, 10.11], [-8.52, -1.63, 10.29], [-6.94, 0.78, 10.46], [-7.32, -4.22, 10.44], [-5.65, -1.46, 10.46], [-1.31, 0.7, 10.45], [-4.38, 0.76, 10.39], [-2.9, 3.45, 10.45], [-8.59, 1.62, 11.02], [-2.81, 1.67, 11.07], [-8.54, -4.93, 11.63], [-5.72, -0.01, 11.65], [-5.7, 3.29, 12.14], [-8.55, -1.65, 12.19], [-4.43, -0.73, 12.87], [-1.27, -0.73, 12.87], [-5.7, 1.47, 12.87], [-10.13, -0.73, 12.87], [-6.97, -0.73, 12.87], [-8.55, -3.47, 12.87], [-5.7, -3.29, 12.99], [-2.85, 1.65, 12.99], [-1.43, 0.82, 13.97], [-7.13, -4.11, 13.97], [-2.85, 3.29, 13.97], [-7.13, 0.82, 13.97], [-4.28, 0.82, 13.97], [-5.7, -1.65, 13.97], [0.0, 0.0, 14.95], [-5.7, 0.0, 14.95], [-4.12, 2.38, 15.07], [-4.43, -2.56, 15.07], [-2.85, 0.18, 15.07], [-6.97, -2.56, 15.07], [-1.58, 2.38, 15.07], [-8.55, 0.18, 15.07], [-2.85, -1.65, 15.71], [-8.55, -1.65, 15.71], [-5.7, -3.29, 16.3], [-2.85, 1.65, 16.3], [0.0, 0.0, 16.88], [-5.7, 0.0, 16.88], [-1.58, 0.91, 17.52], [-6.97, -4.03, 17.52], [-2.85, 3.11, 17.52], [-7.28, 0.91, 17.52], [-4.12, 0.91, 17.52], [-5.7, -1.82, 17.52], [-2.85, -1.65, 17.65], [-8.55, -1.65, 17.65], [-7.13, -2.47, 18.62], [-4.28, -2.47, 18.62], [-8.55, 0.0, 18.62], [-4.28, 2.47, 18.62], [-1.43, 2.47, 18.62], [-2.85, 0.0, 18.62], [-5.7, -3.29, 19.6], [-2.85, 1.65, 19.6], [-9.82, -0.91, 19.72], [-1.58, -0.91, 19.72], [-8.55, -3.11, 19.72], [-4.12, -0.91, 19.72], [-7.28, -0.91, 19.72], [-5.7, 1.82, 19.72], [-11.39, 0.0, 20.4], [-5.71, -0.0, 20.35], [-2.86, -1.64, 20.93], [-8.57, -1.66, 20.95], [-8.56, 1.64, 21.5], [-2.86, 1.66, 21.54], [-7.26, -2.39, 22.17], [-4.15, -2.35, 22.19], [-8.56, -0.17, 22.15], [-4.45, 2.58, 22.2], [-9.83, -2.4, 22.2], [-2.86, -0.18, 22.21], [-2.85, 4.9, 22.34], [-5.72, 0.04, 22.29], [-4.28, -0.79, 23.25], [-1.43, -0.81, 23.27], [-5.73, 1.69, 23.25], [-9.94, -0.85, 23.35], [-7.2, -0.83, 23.24], [-8.52, -3.29, 23.37], [-5.81, 3.24, 24.4], [-8.53, -1.65, 24.23], [-7.02, 0.77, 24.36], [-10.09, 0.67, 24.39], [-5.73, -1.37, 24.34], [-1.29, 0.71, 24.37], [-4.43, 0.79, 24.33], [-2.91, 3.42, 24.44], [-5.74, -3.17, 24.83], [-2.86, 1.6, 25.15], [-5.72, 0.09, 25.38], [-8.61, -0.03, 50.36], [-5.56, 1.71, 50.35], [-3.17, 3.94, 50.08], [-7.52, 1.59, 49.81], [-5.11, 3.59, 49.59], [-10.45, 0.51, 49.59], [-6.56, -2.57, 49.51], [-4.39, -1.3, 49.58], [-9.09, -2.98, 49.18], [-2.77, 0.65, 49.12], [-4.73, 0.45, 48.92], [-7.93, -1.4, 48.91], [-2.36, 2.53, 48.62], [-6.91, 0.53, 48.33], [-10.0, -0.48, 48.06], [-4.48, 2.71, 48.06], [-7.75, -1.51, 46.8], [-4.72, 0.23, 46.8], [-2.28, 2.39, 46.55], [-6.76, 0.28, 46.31], [-4.45, 2.4, 46.07], [-9.76, -0.67, 46.07], [-8.63, 0.95, 45.73], [-6.42, 2.23, 45.74], [-8.31, -4.36, 45.5], [-1.97, -0.72, 45.47], [-3.95, -0.88, 45.19], [-7.17, -2.73, 45.2], [-1.62, 1.25, 44.97], [-6.11, -0.86, 44.78], [-9.21, -1.86, 44.54], [-3.69, 1.33, 44.54], [-7.03, -2.78, 43.17], [-3.99, -1.04, 43.17], [-1.57, 1.15, 42.92], [-6.06, -0.95, 42.73], [-3.73, 1.18, 42.51], [-9.06, -1.91, 42.51], [-7.92, -0.28, 42.21], [-5.71, 1.01, 42.23], [-10.45, -0.66, 41.89], [-4.11, 2.98, 41.86], [-6.09, 2.82, 41.59], [-9.31, 0.97, 41.59], [-0.91, 0.02, 41.36], [-5.4, -2.09, 41.17], [-8.49, -3.1, 40.93], [-2.98, 0.09, 40.93], [-9.16, 0.92, 39.56], [-6.13, 2.66, 39.56], [-0.86, -0.08, 39.32], [-5.34, -2.19, 39.13], [-3.02, -0.06, 38.9], [-8.35, -3.14, 38.9], [-7.21, -1.52, 38.6], [-4.99, -0.23, 38.63], [-9.73, -1.9, 38.29], [-3.4, 1.75, 38.25], [-5.38, 1.58, 37.98], [-8.59, -0.27, 37.99], [-3.04, 3.72, 37.76], [-7.54, 1.61, 37.57], [-7.78, -4.33, 37.32], [-2.27, -1.14, 37.33], [-8.45, -0.32, 35.95], [-5.41, 1.43, 35.95], [-2.99, 3.62, 35.71], [-7.48, 1.51, 35.52], [-2.3, -1.29, 35.3], [-7.63, -4.38, 35.29], [-6.5, -2.75, 35.0], [-4.28, -1.46, 35.02], [-9.02, -3.13, 34.68], [-2.68, 0.51, 34.65], [-4.66, 0.35, 34.37], [-7.88, -1.5, 34.38], [-2.33, 2.48, 34.15], [-6.82, 0.37, 33.96], [-9.92, -0.63, 33.72], [-4.4, 2.56, 33.72], [-7.74, -1.55, 32.35], [-4.7, 0.19, 32.35], [-2.28, 2.38, 32.1], [-6.77, 0.27, 31.91], [-4.44, 2.41, 31.69], [-9.77, -0.68, 31.69], [-8.63, 0.95, 31.5], [-6.41, 2.21, 31.35], [-8.31, -4.39, 31.08], [-1.97, -0.71, 31.1], [-3.93, -0.89, 30.75], [-7.17, -2.75, 30.88], [-1.61, 1.27, 30.54], [-6.04, -0.92, 30.33], [-9.12, -1.89, 30.13], [-3.78, 1.29, 30.08], [-6.89, -3.0, 28.9], [-3.78, -1.1, 28.66], [-1.67, 1.28, 28.58], [-5.94, -1.19, 28.3], [-3.59, 1.01, 28.09], [-8.96, -2.18, 28.0], [-7.76, -0.49, 27.97], [-5.37, 0.39, 27.12], [-10.16, -1.03, 27.03], [-4.04, 2.71, 26.98], [-5.91, 3.2, 26.82], [-9.21, 0.84, 27.47], [-3.22, 4.67, 26.05], [-5.17, -2.64, 26.82], [-8.24, -3.5, 26.69], [-2.49, 0.04, 26.51]], "largest_force_eV_per_A": 0.074}, "notes_on_the_results": {"warnings": ["The slab of MgAl₂O₄ carries a field, by which its levels are put 0.72 eV lower at the interface than in its middle. The values are less sure for that.", "Alone, the slab of MgAl₂O₄ has states deep in its gap, as a face that isn't fully reconstructed does. Its bare levels, the dipole and the work may therefore be far from a real surface's, and so may the line-up where the crystals hardly bond."]}, "run_times": ["structure search with the learned potential PET-MAD and D3 (224 atoms): 524 s on 16 vCPUs (AMD EPYC).", "r²SCAN+rVV10 potentials and edges of a bulk crystal in our DFT code, 2 runs (14 to 16 atoms): 4 to 6 s each on 16 vCPUs (AMD EPYC).", "HSE06 band edges of a bulk crystal in our DFT code, 2 runs (14 to 16 atoms): 11 to 13 s each on 16 vCPUs (AMD EPYC, Intel Xeon).", "r²SCAN+rVV10 relaxation of a slab in our DFT code, 3 runs (112 to 224 atoms): 117 to 909 s each on 16 vCPUs (AMD EPYC, Intel Xeon).", "r²SCAN+rVV10 single point of a slab in our DFT code, 3 runs (112 to 224 atoms): 25 to 334 s each on 16 vCPUs (AMD EPYC, Intel Xeon)."]}